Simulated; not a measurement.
{"formula": "Sc4IrCl4", "space_group": "C2/c", "property": "Bader charges", "method": {"name": "r²SCAN, with Bader's analysis of the density", "program": "our DFT code", "known_error": "In our tests on over 100 crystals, our DFT code's and VASP's mean charges of an element differed by 0.01 e in the median, and by about 0.3 e at most, in perchlorates, where our DFT code's match a calculation with all the electrons."}, "notes": ["A Bader charge is not an oxidation state: in a salt it's usually smaller, and in an alloy it also counts how the atoms share the space.", "Our own script averages the atoms' charges, and gives any maximum of the density on a bond between two like atoms of a non-metal or metalloid to those atoms.", "Electrons between the atoms, as in an electride, count as an atom's unless the density has a maximum there.", "The values leave out spin–orbit coupling."], "values": {"mean_charges_e": {"Sc": 1.6, "Ir": -3.07, "Cl": -0.83}, "mean_basin_volumes_Å3": {"Sc": 11.7, "Ir": 35.6, "Cl": 27.7}}, "structure": {"cell": {"a": 11.232, "b": 11.13, "c": 6.325, "beta": 90.46}, "sites": [["Sc", "8f", 0.0797, 0.1871, 0.4862], ["Sc", "8f", 0.1777, 0.0774, 0.0128], ["Ir", "4e", 0, 0.9702, 0.25], ["Cl", "8f", 0.1213, 0.3032, 0.1093], ["Cl", "8f", 0.1945, 0.3878, 0.6108]], "relaxed_in": "r²SCAN", "starting_structure": "a guess, made by putting other elements into another crystal's structure, and relaxing or resizing it with learned potentials"}, "ground_state": {"method": "r²SCAN", "program": "our DFT code", "energy_above_hull_meV_per_atom": 23, "magnetic_order": "none"}, "notes_on_the_results": {"notes": ["The basins leave out 2% of the cell, where the density is under 0.001 electrons per bohr³."]}, "run_times": {"this_property": ["Our DFT code, r²SCAN single point with Bader charges (18 atoms, 250 k-points): 29 s on 16 vCPUs (Intel Xeon)."]}}